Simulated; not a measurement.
{"reaction": "MoI4 + CH3CH(CH3)OH → Mo(CH3CH(CH3)O)I3 + HI", "what": "Protolysis in the gas: the CH3CH(CH3)O of CH3CH(CH3)OH takes the place of I on Mo, and that leaves with its H.", "abbreviations": {"CH3CH(CH3)O": "isopropoxide"}, "about": "One reaction of two uncharged molecules in the gas. The first is a precursor for atomic layer or chemical vapour deposition, a fragment of one or the product of its earlier exchanges, and the other a co-reactant, etchant, by-product or radical that it may meet. Such reactions run where doses overlap, and are only analogues of those on a surface. The reaction was listed by rule, so the same pair may react faster in another way, and its molecules may never have been made. Each is taken as a monomer, though some, such as BH3 and many of Al's, dimerise. Formulas show which atoms are joined, and no multiple bonds.", "method": {"program": "PySCF 2.15.1, in Gaussian basis sets with density fitting. Elements beyond Kr have scalar-relativistic core potentials, and lighter ones no relativity.", "search": "The learned potential OrbMol-v2 searched each molecule's shapes, conformers and spins. It sought the path from random guesses with the bonds half made, and by drawing the free molecules together, and followed each saddle down on both sides. Isomers of one complex are taken to interconvert freely.", "structures": "The lowest few forms of each molecule and the lowest path's saddles were relaxed in ωB97X-D3(BJ), in def2-TZVP with def2-SVP on C and H. So were that path's intermediates, and the reactants' complex and the deepest one where the potential binds them by over 34 kJ/mol, in one whole spin. That functional also gave the harmonic vibrations (by finite differences), the dipoles, the Mayer bond orders and the Hirshfeld charges, whose free atoms are spherical, spin-restricted Hartree–Fock ones.", "energies": "Single points on those structures in def2-TZVPD, with no counterpoise correction. ωB97M-V is the main method, and each molecule has the spin that is lowest in it. Open shells are unrestricted, and so is a singlet saddle, pair's complex or molecule with a partly filled d shell, where ωB97X-D3(BJ) finds that lower. Those states were tested for stability only in that functional, from which the others start. The d⁰ molecules of Cr, Ru and Os were tested too, unless a doubt says otherwise, but are taken as open shells only where all four functionals prefer that by 8 kJ/mol or more, since exact exchange favours it. Other singlet molecules are restricted and untested. r²SCAN has no exact exchange, and usually puts barriers too low. Spin–orbit coupling is left out, but for the levels of free O, OH and halogen atoms, which are from separate first-order PBE0 runs in our DFT code.", "thermal_terms": "Ideal gases at 1 bar, of rigid rotors with unscaled harmonic vibrations, each in one conformer. The entropy of modes under about 100 cm⁻¹ is damped by Grimme's formula. All the methods share these terms.", "rates": "Transition-state theory from the free reactants over each saddle, with Eckart's tunnelling. That is in series with their meeting, as hard spheres 5 Å across, and with the products' parting, by detailed balance with such a meeting (or for a single product, with its falling apart at kT/h). They're forward rates, in the limit of high pressure, with any complex in a steady state. An error of 10 kJ/mol changes one eightfold at 300 °C. The shared entropies' error can be tenfold too, and isn't in the spread."}, "known_errors": ["Against measurements on small molecules, ωB97M-V missed three of our five marks. Its reaction enthalpies are off by 7 kJ/mol on average (8%) in 27 cases with no transition metal, which passed, and by 20 (24%) in 14 with one, which missed. Its 16 rates of abstraction are off threefold on average, which passed. Its 12 other rates are off twentyfold, and their changes between like cases by 106%, which missed. The worst are its only two of transition metals: Ti(NMe2)4 with NH3 is ten million times too slow, for no known reason, and Fe(CO)4 with H2, which changes spin, 20,000 times too fast. Its 20 activation energies are off by 7 kJ/mol (42%), which missed. In that order CCSD(T), which lacks that Ti case, is off by 6%, 16%, elevenfold, eightfold and 21%. Four more cases have no calculated rate. Nearly all the rates are of silanes and germanes, and none is of Mo, W, Ru, Rh or Ir, nor of an exchange between centres, a silylation, an addition to an oxo or a transfer of O.", "In 47 random cases with a rate, most of them small, a separate search from other random starts gave one over ten times higher in 1 (2%), by 300,000 times, and over ten times lower in 2.", "DFT refines only the potential's lowest saddle for a stage, unless that fails. "], "molecules": {"MoI4": {"spin": "triplet", "other_spins_over_it_kJ_mol": {"singlet, as one determinant that mixes spins (⟨S²⟩ is 1.01 in ωB97M-V), so the pure spin's gap can be twice this": {"ωB97M-V": 33.4, "PW6B95-D3(BJ)": 30.6, "PBE0-D3(BJ)": 33.5, "r²SCAN-D4": 39.8}}, "reacting_bonds": ["Mo–I 2.53 Å, order 1.28"], "charges_e": ["Mo +0.34"], "dipole_D": 0.0, "symmetry_number": 12}, "CH3CH(CH3)OH": {"spin": "singlet", "reacting_bonds": ["H–O 0.96 Å, order 0.98"], "dipole_D": 1.7, "symmetry_number": 1}, "Mo(CH3CH(CH3)O)I3": {"spin": "triplet", "other_spins_over_it_kJ_mol": {"singlet, as one determinant that mixes spins (⟨S²⟩ is 1.00 in ωB97M-V), so the pure spin's gap can be twice this": {"ωB97M-V": 32.8, "PW6B95-D3(BJ)": 29.5, "PBE0-D3(BJ)": 32.0, "r²SCAN-D4": 37.1}}, "reacting_bonds": ["Mo–O 1.82 Å, order 1.07"], "charges_e": ["Mo +0.48"], "dipole_D": 3.96, "symmetry_number": 1}, "HI": {"spin": "singlet", "reacting_bonds": ["H–I 1.61 Å, order 0.99"], "dipole_D": 0.51, "symmetry_number": 1}}, "reaction_enthalpy_at_298_K_kJ_mol": {"ωB97M-V": 2.1, "PW6B95-D3(BJ)": 19.3, "PBE0-D3(BJ)": 19.1, "r²SCAN-D4": 13.5, "range": "17.2 kJ/mol, 127% of their mean size", "signs": "agree"}, "of_which_zero_point_kJ_mol": -12.9, "reaction_entropy_at_298_K_J_mol_K": -9.2, "ωB97M-V_reaction_free_energy_at_1_bar_kJ_mol": {"100 °C": 5.9, "200 °C": 7.3, "300 °C": 8.5, "400 °C": 9.8}, "paths": [{"whole_spin": "triplet", "tries": 200, "path": "The lowest found. A lower one may exist.", "stages": [{"imaginary_mode_cm-1": "778i", "enthalpy_over_the_free_reactants_at_298_K_kJ_mol": {"ωB97M-V": 11.3, "PW6B95-D3(BJ)": 21.7, "PBE0-D3(BJ)": 14.5, "r²SCAN-D4": 16.2, "range": "10.4 kJ/mol, 65% of their mean size", "signs": "agree"}, "of_which_zero_point_kJ_mol": -12.9, "entropy_at_298_K_J_mol_K": -170.3, "parting": ["Mo–I 2.91 Å, order 0.55", "H–O 1.47 Å, order 0.16"], "forming": ["Mo–O 1.91 Å, order 0.80", "H–I 1.73 Å, order 0.74"], "charge_on_the_first_reactants_atoms_e": -0.04, "spin_on_them": 1.94, "structure_Å": "Mo 0.00 0.00 0.00; I -1.38 -1.52 1.52; I -1.02 -1.37 -2.35; I -1.07 2.19 -0.76; I 1.35 1.08 1.94; C 3.59 -1.72 -1.52; H 3.26 -2.66 -1.04; H 4.68 -1.65 -1.43; H 3.33 -1.76 -2.59; C 2.94 -0.52 -0.85; H 3.18 -0.50 0.22; C 3.30 0.81 -1.49; H 3.01 0.82 -2.56; H 2.79 1.64 -0.98; H 4.38 0.98 -1.42; O 1.50 -0.71 -0.94; H 0.67 -1.27 -2.01"}], "lowest_complexes_found": [{"what": "the reactants' complex", "enthalpy_over_the_free_reactants_at_298_K_kJ_mol": {"ωB97M-V": -71.3, "PW6B95-D3(BJ)": -62.9, "PBE0-D3(BJ)": -62.8, "r²SCAN-D4": -54.2, "range": "17.1 kJ/mol, 27% of their mean size", "signs": "agree"}, "entropy_at_298_K_J_mol_K": -166.1, "parting": ["Mo–I 2.58 Å, order 1.12", "H–O 0.97 Å, order 0.93"], "forming": ["Mo–O 2.25 Å, order 0.24", "H–I 2.81 Å, order 0.03"], "charge_on_the_first_reactants_atoms_e": -0.16, "spin_on_them": 1.95}]}], "rates": {"°C": [100, 200, 300, 400], "log10_rate_constant_cm3_per_molecule_and_s": {"ωB97M-V": [-16.8, -16.4, -16.1, -15.9], "PW6B95-D3(BJ)": [-18.3, -17.6, -17.1, -16.7], "PBE0-D3(BJ)": [-17.4, -16.9, -16.5, -16.2], "r²SCAN-D4": [-17.5, -17.0, -16.6, -16.3], "range": [1.5, 1.2, 1.0, 0.8]}, "ωB97M-V_log10_chance_per_collision": [-7.3, -6.9, -6.7, -6.5], "ωB97M-V_limited_at_300_°C_by": "a saddle", "ωB97M-V_tunnelling_factor_at_the_highest_saddle": [1.5, 1.3, 1.2, 1.2]}, "run_times": ["search over shapes, conformers and spins, with the learned potential OrbMol-v2, 4 runs (2 to 15 atoms): 7 to 94 s each on 4 vCPUs (AMD EPYC, Intel Xeon).", "ωB97X-D3(BJ) relaxations and vibrations, and single points in four functionals, in PySCF, 2 runs (5 to 15 atoms): 5,360 to 7,653 s each on 16 vCPUs (AMD EPYC).", "ωB97X-D3(BJ) relaxations and vibrations, and single points in four functionals, in PySCF, 2 runs (2 to 12 atoms): 11 to 201 s each on 4 vCPUs (AMD EPYC).", "search for a reaction's path, with the learned potential OrbMol-v2, 2 runs (17 atoms): 386 to 488 s each on 16 vCPUs (AMD EPYC, Intel Xeon).", "ωB97X-D3(BJ) saddle search and vibrations, and single points in four functionals, in PySCF (17 atoms): 3,343 s on 16 vCPUs (AMD EPYC).", "ωB97X-D3(BJ) relaxation of a complex, its vibrations, and single points in four functionals, in PySCF (17 atoms): 4,613 s on 16 vCPUs (AMD EPYC)."]}